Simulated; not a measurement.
{"material": "P6/mmm SrAg₅(10-10) on I-42d ZnSnAs₂(101)", "family": "metals on semiconductors and insulators", "design": {"substrate": "ZnSnAs2", "film": "SrAg5", "fit": 1}, "method": "One abrupt interface between two stoichiometric slabs in vacuum, at 0 K, with the film strained to the substrate. Indices are on the axes of each space group's standard setting. Each crystal was relaxed beforehand in r²SCAN+rVV10 in VASP. The learned potential PET-MAD ranked its faces and endings, and with D3 chose the arrangement, and but for magnetic metals and some other magnets set the film's thinning and inner displacements and each slab's far face, which DFT holds as they are. r²SCAN+rVV10 in our DFT code (PAW, 480 eV, dipole correction) relaxed up to 6 Å on each side of the interface, and the same atoms of each slab alone, for up to three pairs of endings. The values are those of the pair with the highest work of separation less the cost of its two cuts, which is the potential's less what the bare slabs gain in DFT. Band edges are those of the unstrained bulk crystals in HSE06, plus any spin–orbit shift from r²SCAN in VASP, lined up by the atoms' potentials in each slab's middle, and followed to the interface along any field there.", "check_against_measurements": {"summary": "The barriers were compared with published measurements on 249 pairs, whatever face was measured and with a pair's two barriers related by its measured gap, and were 0.45 eV off for electrons and 0.53 for holes (root mean square), with the largest misses on wide gaps. Their differences between two substrates under one metal beat predicting none, though for electrons only narrowly without the gaps of over 5 eV, but those between two metals on one substrate didn't: they were 0.44 eV off against 0.38, though 70% of those measured at 0.2 eV or more had the right sign. The works were compared with those of 62 pairs, mostly from liquid drops on ceramics or glass and then raised by 28% (the median by which the solid metals' calculated surface energies exceed their liquids' measured surface tensions), and were 0.76 J/m² too high on average, most of all on nitrides, SiC and diamond, and their differences were worse than predicting none (1.04 against 0.54 J/m²). The dipole is unchecked. Where two metals' barriers were calculated to differ by 0.65 eV or more, the measured difference was typically a third of that, so a ranking of metals is the calculation's, and may not hold in real contacts. The 25 electron barriers that were calculated at 0.6 eV or less, with 1.5 eV or more for holes, were 0.5 eV too low on average. About a fifth of the library was added after this comparison: most of its magnets, ordered alloys and semimetals, every crystal of over 24 atoms, and those with Pr, Nd or a noble gas. Eleven electron barriers with those metals, seven of them Cr's, were then 0.77 eV off, or 0.43 without Cr on BN, which was 2.2 eV too low. Three more were stopped unfinished.", "properties": {"electron barrier": {"bar": "missed, with an error in a change of substrate of 0.63 eV, against a bar of 0.40 and 1.31 for predicting no change", "least_change_taken_as_resolved": "0.65 eV"}, "hole barrier": {"bar": "missed, with an error in a change of substrate of 0.80 eV, against a bar of 0.40 and 1.71 for predicting no change", "least_change_taken_as_resolved": "0.8 eV"}}, "failed": {"a barrier's change between two metals on one substrate": "an error of 0.44 eV, against a bar of 0.40 and 0.38 for predicting no change", "work of separation": "an error in a change of 1.04 J/m², against a bar of 0.45 and 0.54 for predicting no change"}}, "known_limit": "Against measurements of liquid metals on crystals with a gap, this method's works of separation did worse than predicting no change. They are those of ideal, clean faces, and can be many times the measured ones, above all on diamond, SiC and nitrides. Our DFT code often warns that a k-mesh, which is shifted off Γ, lacks the crystal's symmetry. For 107 bulk crystals with that warning, the HSE06 gaps were within 0.1 eV of VASP's. Its effect on the slabs is untested.", "warnings": ["Nothing tests how far the two crystals would react in time, or whether this interface could be grown. Other faces, endings or oxygen contents can give very different values."], "caution": "Some of these results are doubtful; see the notes after them.", "substrate": {"formula": "ZnSnAs2", "space_group": "I-42d", "lattice_lengths_A": [5.851, 5.851, 11.709], "face": "(101)", "cells_in_the_ending": 2, "outer_planes_before_relaxing": "Zn, As at 0.7 Å, Zn at 1.3 Å, As₂ at 1.8 Å", "on_the_relaxed_bare_face": "each element's outermost atom lies at a depth of 0.0 Å for As, 0.6 Å for Zn and 2.1 Å for Sn", "hse06_gap_eV": 0.64, "r2scan_rvv10_gap_without_spin_orbit_coupling_eV": 0.35, "spin_orbit_coupling_included": true, "bare_ionisation_energy_eV": 5.03, "bare_electron_affinity_eV": 4.39}, "film": {"formula": "SrAg5", "space_group": "P6/mmm", "lattice_lengths_A": [5.697, 5.697, 4.548], "face": "(10-10)", "cells_in_the_ending": 1, "outer_planes_before_relaxing": "SrAg, Ag at 1.6 Å, Ag₂ at 2.5 Å", "on_the_relaxed_bare_face": "each element's outermost atom lies at a depth of 0.0 Å for Ag and 0.1 Å for Sr", "note": "The lattice lengths are the unstrained crystal's, and the bare levels the strained film's.", "bare_work_function_eV": 3.2}, "fit": "3 cells of SrAg₅(10-10) on 2 of ZnSnAs₂(101), with [1-210] along [010], in 76.6 Å² and 134 atoms; the film is strained by +2.7% and −4.1% in the plane and +1.6% along its normal", "values": {"electron_barrier_eV": 0.3, "hole_barrier_eV": 0.34, "work_of_separation_J_per_m2": 1.38, "shortest_distance_across_A": 2.61, "interface_dipole_eV": -1.49}, "standard_errors": {}, "definitions": {"electron_barrier_eV": "The substrate's conduction edge less the Fermi level.", "hole_barrier_eV": "The Fermi level less the substrate's valence edge.", "work_of_separation_J_per_m2": "The energy to part the interface into two relaxed slabs, with the film still strained.", "shortest_distance_across_A": "The shortest distance between an atom of the substrate and one of the film.", "interface_dipole_eV": "How far joining raises the film's levels against the substrate's, from where a common vacuum level puts them."}, "search": ["the learned potential PET-MAD, with D3's dispersion, relaxed 32 placings of 2 pairs of endings, and has a work of separation of 1.46 J/m² for this one", "ZnSnAs₂(101) is made neutral by a partly filled outer plane, and ends, before relaxing and in 2 cells of its face, in Zn, As at 0.7 Å, Zn at 1.3 Å, As₂ at 1.8 Å", "SrAg₅ ends, before relaxing and in one cell of its face, in SrAg, Ag at 1.6 Å, Ag₂ at 2.5 Å"], "other_endings": ["in the same DFT with SrAg₅ ending in Ag, Ag₂ at 0.8 Å, Ag at 1.6 Å, which ranks 0.32 J/m² behind: electron barrier 0.40 eV, hole barrier 0.25 eV, dipole −0.61 eV and work of separation 1.06 J/m², with a bare work function of 4.17 eV for SrAg₅ and Ag–As nearest across (its joined cell's furthest atom, of Zn, moved 0.89 Å; less sure, for a rearranged bare slab)"], "bonding": "shortest distance across 2.61 Å (Ag–Zn, the film's atom first); contacts within 1.17 times their covalent radii and 0.7 Å of both atoms' shortest: Ag–Zn 6.5 per nm² at 2.61–2.96 Å, Ag–As 3.9 per nm² at 2.69–3.02 Å, Sr–As 7.8 per nm² at 3.00–3.39 Å, Ag–Sn 1.3 per nm² at 3.02 Å, Sr–Zn 2.6 per nm² at 3.25–3.34 Å, Sr–Sn 1.3 per nm² at 3.67 Å", "structure": {"cell_A": [[5.851, 0.0, 0.0], [0.0, 13.089, 0.0], [0.0, 0.0, 53.76]], "symbols": "Zn As Zn As As Sn Sn As As Sn Sn As As Zn Zn As As Zn Zn As As Sn Sn As As Sn Sn As As Zn Zn As As Zn Zn As As Sn Sn As As Sn Sn As As Zn Zn As As Zn Zn As As Sn Sn As As Sn Sn As As Zn Zn As As Zn Zn As As Sn Sn As As Sn Sn As As Zn As Zn Ag Ag Ag Ag Sr Ag Ag Ag Ag Ag Sr Ag Ag Ag Ag Ag Sr Ag Ag Ag Ag Ag Sr Ag Ag Ag Ag Ag Sr Ag Ag Ag Ag Ag Sr Ag Ag Ag Ag Ag Sr Ag Ag Ag Ag Ag Sr Ag Ag Ag Ag Ag Sr Ag", "substrate_atoms": 80, "positions_from_the_learned_potential_A": [[0.04, 0.65, 7.13], [1.7, 2.16, 6.57], [0.47, 3.81, 7.85], [4.28, 12.25, 7.94], [1.62, 5.97, 7.86], [2.92, 1.29, 8.71], [0.33, 7.77, 9.16], [1.69, 9.93, 9.17], [4.54, 3.26, 9.42], [5.84, 11.76, 10.01], [2.95, 5.23, 10.01], [1.46, 0.71, 10.83], [4.32, 7.31, 10.87], [0.03, 2.61, 11.36], [2.84, 9.26, 11.29], [4.24, 11.14, 12.0], [1.33, 4.6, 11.99], [2.93, 0.01, 12.65], [0.0, 6.55, 12.65], [4.39, 1.91, 13.18], [1.46, 8.46, 13.18], [2.93, 3.94, 13.96], [0.0, 10.48, 13.96], [1.6, 12.44, 14.61], [4.53, 5.9, 14.61], [0.0, 1.32, 15.26], [2.93, 7.86, 15.26], [1.46, 3.34, 16.04], [4.39, 9.89, 16.04], [0.0, 5.24, 16.57], [2.93, 11.79, 16.57], [4.25, 0.66, 17.23], [1.32, 7.21, 17.23], [2.93, 2.63, 17.88], [0.0, 9.17, 17.88], [4.39, 4.53, 18.41], [1.46, 11.07, 18.41], [2.93, 6.55, 19.19], [0.0, 0.01, 19.19], [1.6, 1.97, 19.84], [4.53, 8.51, 19.84], [0.0, 3.93, 20.5], [2.93, 10.48, 20.5], [1.46, 5.96, 21.27], [4.39, 12.5, 21.27], [0.0, 7.86, 21.81], [2.93, 1.31, 21.81], [4.25, 3.28, 22.46], [1.32, 9.82, 22.46], [2.93, 5.24, 23.11], [0.0, 11.79, 23.11], [4.39, 7.14, 23.65], [1.46, 0.6, 23.65], [2.93, 9.17, 24.42], [0.0, 2.62, 24.42], [1.6, 4.58, 25.08], [4.53, 11.13, 25.08], [0.0, 6.55, 25.73], [2.93, 0.0, 25.73], [1.46, 8.57, 26.51], [4.39, 2.03, 26.51], [0.0, 10.47, 27.04], [2.93, 3.93, 27.04], [4.24, 5.88, 27.68], [1.3, 12.47, 27.7], [2.92, 7.81, 28.31], [5.79, 1.34, 28.43], [4.32, 9.77, 28.78], [1.51, 3.16, 28.88], [3.01, 11.92, 29.6], [5.83, 5.13, 29.61], [1.64, 7.06, 30.27], [4.52, 0.73, 30.51], [0.13, 9.17, 30.69], [2.58, 2.45, 31.22], [1.32, 11.4, 31.58], [4.49, 4.31, 31.75], [2.99, 6.26, 32.17], [4.54, 8.29, 32.64], [2.94, 10.1, 32.8], [5.62, 10.27, 47.19], [1.17, 12.45, 46.34], [4.23, 12.45, 46.34], [2.7, 10.27, 45.75], [5.63, 10.27, 43.98], [2.7, 12.45, 43.97], [2.7, 10.27, 42.33], [4.16, 12.45, 41.5], [1.24, 12.45, 41.5], [5.63, 10.27, 40.66], [2.7, 10.27, 38.99], [5.63, 12.45, 38.99], [5.57, 10.3, 37.37], [1.3, 12.48, 36.52], [4.18, 12.52, 36.43], [2.8, 10.27, 35.69], [5.82, 10.49, 34.25], [2.83, 12.47, 33.9], [5.62, 1.54, 47.19], [1.17, 3.72, 46.34], [4.23, 3.73, 46.34], [2.7, 1.54, 45.75], [5.63, 1.54, 43.98], [2.7, 3.72, 43.97], [2.7, 1.54, 42.33], [4.16, 3.72, 41.5], [1.24, 3.72, 41.5], [5.63, 1.54, 40.66], [2.7, 1.54, 38.99], [5.63, 3.72, 38.99], [5.64, 1.53, 37.28], [1.22, 3.68, 36.45], [4.16, 3.67, 36.47], [2.68, 1.57, 35.5], [5.64, 1.64, 33.38], [2.61, 3.84, 33.86], [5.62, 5.91, 47.19], [1.17, 8.09, 46.34], [4.23, 8.09, 46.34], [2.7, 5.91, 45.75], [5.63, 5.9, 43.98], [2.7, 8.09, 43.97], [2.7, 5.9, 42.33], [4.16, 8.09, 41.5], [1.24, 8.09, 41.5], [5.63, 5.9, 40.66], [2.7, 5.91, 38.99], [5.63, 8.09, 38.99], [5.62, 5.88, 37.35], [1.24, 8.12, 36.62], [4.12, 8.05, 36.6], [2.69, 5.84, 35.77], [5.66, 5.88, 34.14], [2.4, 7.95, 34.16]], "relaxed_positions_A": [[0.04, 0.65, 7.13], [1.7, 2.16, 6.57], [0.47, 3.81, 7.85], [4.28, 12.25, 7.94], [1.62, 5.97, 7.86], [2.92, 1.29, 8.71], [0.33, 7.77, 9.16], [1.69, 9.93, 9.17], [4.54, 3.26, 9.42], [5.84, 11.76, 10.01], [2.95, 5.23, 10.01], [1.46, 0.71, 10.83], [4.32, 7.31, 10.87], [0.03, 2.61, 11.36], [2.84, 9.26, 11.29], [4.24, 11.14, 12.0], [1.33, 4.6, 11.99], [2.93, 0.01, 12.65], [0.0, 6.55, 12.65], [4.39, 1.91, 13.18], [1.46, 8.46, 13.18], [2.93, 3.94, 13.96], [0.0, 10.48, 13.96], [1.6, 12.44, 14.61], [4.53, 5.9, 14.61], [0.0, 1.32, 15.26], [2.93, 7.86, 15.26], [1.46, 3.34, 16.04], [4.39, 9.89, 16.04], [0.0, 5.24, 16.57], [2.93, 11.79, 16.57], [4.25, 0.66, 17.23], [1.32, 7.21, 17.23], [2.93, 2.63, 17.88], [0.0, 9.17, 17.88], [4.39, 4.53, 18.41], [1.46, 11.07, 18.41], [2.93, 6.55, 19.19], [0.0, 0.01, 19.19], [1.6, 1.97, 19.84], [4.53, 8.51, 19.84], [0.0, 3.93, 20.5], [2.93, 10.48, 20.5], [1.46, 5.96, 21.27], [4.39, 12.5, 21.27], [0.0, 7.86, 21.81], [2.93, 1.31, 21.81], [4.25, 3.28, 22.46], [1.32, 9.82, 22.46], [2.93, 5.24, 23.11], [0.0, 11.79, 23.11], [4.39, 7.14, 23.65], [1.46, 0.6, 23.65], [2.93, 9.17, 24.42], [0.0, 2.62, 24.42], [1.6, 4.58, 25.08], [4.53, 11.13, 25.08], [0.0, 6.55, 25.73], [2.93, 0.0, 25.73], [1.46, 8.57, 26.51], [4.39, 2.03, 26.51], [0.0, 10.47, 27.04], [2.93, 3.93, 27.04], [4.26, 5.87, 27.68], [1.31, 12.46, 27.71], [2.93, 7.8, 28.31], [5.78, 1.33, 28.44], [4.31, 9.77, 28.78], [1.51, 3.16, 28.88], [3.02, 11.9, 29.63], [5.83, 5.12, 29.61], [1.64, 7.05, 30.27], [4.53, 0.72, 30.51], [0.11, 9.15, 30.68], [2.6, 2.46, 31.21], [1.31, 11.4, 31.59], [4.48, 4.34, 31.75], [2.96, 6.27, 32.2], [4.54, 8.29, 32.66], [2.92, 10.09, 32.82], [5.63, 10.27, 47.2], [1.18, 12.45, 46.35], [4.23, 12.45, 46.35], [2.7, 10.27, 45.76], [5.63, 10.27, 43.99], [2.71, 12.45, 43.99], [2.71, 10.27, 42.34], [4.17, 12.45, 41.51], [1.24, 12.45, 41.51], [5.63, 10.27, 40.67], [2.71, 10.27, 39.0], [5.63, 12.45, 39.0], [5.57, 10.3, 37.39], [1.3, 12.49, 36.53], [4.18, 12.51, 36.45], [2.8, 10.26, 35.69], [5.81, 10.5, 34.25], [2.87, 12.46, 33.95], [5.63, 1.54, 47.2], [1.18, 3.73, 46.35], [4.23, 3.73, 46.35], [2.7, 1.54, 45.76], [5.63, 1.54, 43.99], [2.71, 3.73, 43.99], [2.71, 1.54, 42.34], [4.17, 3.73, 41.51], [1.24, 3.73, 41.51], [5.63, 1.54, 40.67], [2.71, 1.54, 39.0], [5.63, 3.72, 39.0], [5.64, 1.54, 37.28], [1.21, 3.68, 36.45], [4.17, 3.68, 36.47], [2.69, 1.59, 35.5], [5.65, 1.63, 33.42], [2.56, 3.86, 33.88], [5.63, 5.91, 47.2], [1.18, 8.09, 46.35], [4.23, 8.09, 46.35], [2.7, 5.91, 45.76], [5.63, 5.91, 43.99], [2.71, 8.09, 43.99], [2.71, 5.91, 42.34], [4.17, 8.09, 41.51], [1.24, 8.09, 41.51], [5.63, 5.91, 40.67], [2.71, 5.91, 39.0], [5.63, 8.09, 39.0], [5.62, 5.87, 37.37], [1.24, 8.12, 36.65], [4.13, 8.05, 36.62], [2.71, 5.85, 35.78], [5.66, 5.9, 34.14], [2.34, 7.94, 34.18]], "largest_force_eV_per_A": 0.027}, "notes_on_the_results": {"warnings": ["ZnSnAs₂'s bare levels, and so the dipole, are those of its partly filled plane, and may be far from a real surface's. So may the line-up, where the crystals hardly bond.", "Alone, the slab of ZnSnAs₂ has rearranged, moving an atom of Zn by 1.2 Å, much as in the joined cell. Its bare levels are that slab's, and the work is measured against it."]}, "run_times": ["structure search with the learned potential PET-MAD and D3 (134 atoms): 249 s on 16 vCPUs (Intel Xeon).", "r²SCAN+rVV10 potentials and edges of a bulk crystal in our DFT code (8 atoms): 6 s on 16 vCPUs (AMD EPYC).", "HSE06 band edges of a bulk crystal in our DFT code (8 atoms): 9 s on 16 vCPUs (AMD EPYC).", "r²SCAN+rVV10 relaxation of a slab in our DFT code, 5 runs (54 to 134 atoms): 84 to 758 s each on 16 vCPUs (AMD EPYC, Intel Xeon).", "r²SCAN+rVV10 single point of a slab in our DFT code, 2 runs (134 atoms): 370 to 596 s each on 60 vCPUs (Intel Xeon).", "r²SCAN+rVV10 single point of a slab in our DFT code, 3 runs (54 to 80 atoms): 89 to 299 s each on 16 vCPUs (AMD EPYC, Intel Xeon)."]}